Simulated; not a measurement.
{"material": "R-3m AgInO₂(01-12) on Fd-3m Si(110)", "family": "junctions of semiconductors and insulators", "design": {"substrate": "Si", "film": "AgInO2", "fit": 1}, "method": "One abrupt interface between two stoichiometric slabs in vacuum, at 0 K, with the film strained to the substrate. Indices are on the axes of each space group's standard setting. Each crystal was relaxed beforehand in r²SCAN+rVV10 in VASP. The learned potential PET-MAD ranked its faces and endings, and with D3 chose the arrangement, and but for magnetic metals and some other magnets set the film's thinning and inner displacements and each slab's far face, which DFT holds as they are. r²SCAN+rVV10 in our DFT code (PAW, 480 eV, dipole correction) relaxed up to 6 Å on each side of the interface, and the same atoms of each slab alone, for up to three pairs of endings. The values are those of the pair with the highest work of separation less the cost of its two cuts, which is the potential's less what the bare slabs gain in DFT. Band edges are those of the unstrained bulk crystals in HSE06, plus any spin–orbit shift from r²SCAN in VASP, lined up by the atoms' potentials in each slab's middle, and followed to the interface along any field there.", "check_against_measurements": {"summary": "The valence offsets were compared with published measurements on 103 pairs, whatever face was measured, and the conduction offsets on 40, many of them derived from measured gaps. They were 0.91 and 0.93 eV off (root mean square). Half of the valence offsets were within 0.38 eV, but 19 missed by over 1 eV, and the worst by 3.9 eV. Sorted afterwards, those with a face that is said to be made neutral by a partly filled plane, or with a warning of a field, did no better than predicting no change, and those with a gap of over 6 eV were about 1.2 eV off. The work and the dipole are unchecked. About a fifth of the library was added after this comparison: most of its magnets, ordered alloys and semimetals, every crystal of over 24 atoms, and those with Pr, Nd or a noble gas.", "properties": {"valence offset": {"bar": "missed, with a mean error in a change of 0.92 eV, against a bar of 0.35 and 1.76 for predicting no change", "least_change_taken_as_resolved": "0.95 eV"}, "conduction offset": {"bar": "missed, with a mean error in a change of 0.70 eV, against a bar of 0.35 and 1.42 for predicting no change", "least_change_taken_as_resolved": "0.95 eV"}}}, "known_limit": "Our DFT code often warns that a k-mesh, which is shifted off Γ, lacks the crystal's symmetry. For 107 bulk crystals with that warning, the HSE06 gaps were within 0.1 eV of VASP's. Its effect on the slabs is untested.", "warnings": ["Nothing tests how far the two crystals would react in time, or whether this interface could be grown. Other faces, endings or oxygen contents can give very different values."], "caution": "Some of these results are doubtful; see the notes after them.", "substrate": {"formula": "Si", "space_group": "Fd-3m", "lattice_lengths_A": [5.431, 5.431, 5.431], "face": "(110)", "cells_in_the_ending": 1, "outer_planes_before_relaxing": "Si₂, Si₂ at 1.9 Å", "hse06_gap_eV": 1.12, "r2scan_rvv10_gap_without_spin_orbit_coupling_eV": 0.72, "spin_orbit_coupling_included": false, "bare_ionisation_energy_eV": 5.51, "bare_electron_affinity_eV": 4.39}, "film": {"formula": "AgInO2", "space_group": "R-3m", "lattice_lengths_A": [3.275, 3.275, 18.912], "face": "(01-12)", "cells_in_the_ending": 1, "outer_planes_before_relaxing": "O, AgIn at 0.6 Å, O at 1.2 Å, O at 2.7 Å", "on_the_relaxed_bare_face": "each element's outermost atom lies at a depth of 0.0 Å for O, 0.7 Å for In and 0.7 Å for Ag", "note": "The lattice lengths are the unstrained crystal's, and the bare levels the strained film's.", "hse06_gap_eV": 1.62, "r2scan_rvv10_gap_without_spin_orbit_coupling_eV": 0.7, "spin_orbit_coupling_included": true, "bare_ionisation_energy_eV": 6.37, "bare_electron_affinity_eV": 4.75}, "fit": "3 cells of AgInO₂(01-12) on 3 of Si(110), with [01-1-1] along [1-1-2], in 62.6 Å² and 186 atoms; the film is strained by +1.1% and −4.3% in the plane and +1.3% along its normal", "values": {"valence_offset_eV": -1.25, "conduction_offset_eV": -0.75, "work_of_separation_J_per_m2": 2.16, "shortest_distance_across_A": 1.64, "interface_dipole_eV": -0.39, "alignment": "staggered (type II), with the lower conduction edge in AgInO₂ and the higher valence edge in Si"}, "standard_errors": {"valence_offset_eV": 0.2, "conduction_offset_eV": 0.2, "interface_dipole_eV": 0.2}, "definitions": {"valence_offset_eV": "The film's valence edge less the substrate's.", "conduction_offset_eV": "The film's conduction edge less the substrate's.", "work_of_separation_J_per_m2": "The energy to part the interface into two relaxed slabs, with the film still strained.", "shortest_distance_across_A": "The shortest distance between an atom of the substrate and one of the film.", "interface_dipole_eV": "How far joining raises the film's levels against the substrate's, from where a common vacuum level puts them.", "standard_errors": "Rough allowances for tied endings, a field in a slab, charge in r²SCAN's bands or a semimetal's gap on the k-mesh. They aren't statistical, and leave out the method's own error."}, "search": ["the learned potential PET-MAD, with D3's dispersion, relaxed 32 placings, and has a work of separation of 2.17 J/m² for this one", "Si ends, before relaxing and in one cell of its face, in Si₂, Si₂ at 1.9 Å", "AgInO₂ ends, before relaxing and in one cell of its face, in O, AgIn at 0.6 Å, O at 1.2 Å, O at 2.7 Å", "the far face of Si, away from the interface, is capped with hydrogen, which the count of atoms includes"], "other_endings": [], "bonding": "shortest distance across 1.64 Å (O–Si, the film's atom first); contacts within 1.17 times their covalent radii and 0.7 Å of both atoms' shortest: O–Si 4.8 per nm² at 1.64–1.68 Å, In–Si 3.2 per nm² at 2.61–2.77 Å, Ag–Si 4.8 per nm² at 2.61–2.79 Å", "structure": {"cell_A": [[3.84, 5.431, 0.0], [-7.681, 5.431, 0.0], [0.0, 0.0, 60.48]], "symbols": "Si Si Si Si Si Si Si Si Si Si Si Si Si Si Si Si Si Si Si Si Si Si Si Si H H Si Si Si Si Si Si Si Si Si Si Si Si Si Si Si Si Si Si Si Si Si Si Si Si H H Si Si Si Si Si Si Si Si Si Si Si Si Si Si Si Si Si Si Si Si Si Si Si Si H H O Ag In O O Ag In O O Ag In O O Ag In O O Ag In O O Ag In O O Ag In O O Ag In O O Ag In O O Ag In O O Ag In O O Ag In O O Ag In O O Ag In O O Ag In O O Ag In O O Ag In O O Ag In O O Ag In O O Ag In O O Ag In O O Ag In O O Ag In O O Ag In O O Ag In O O Ag In O O Ag In O", "substrate_atoms": 78, "positions_from_the_learned_potential_A": [[-3.83, 6.79, 7.75], [-1.91, 5.45, 7.75], [-5.75, 4.08, 9.65], [-3.83, 8.15, 9.65], [-3.84, 6.79, 11.56], [-1.92, 5.44, 11.56], [-1.92, 9.5, 13.47], [-3.84, 8.15, 13.47], [-3.84, 6.79, 15.39], [-1.92, 5.43, 15.39], [-5.76, 4.07, 17.31], [-3.84, 8.15, 17.31], [-3.84, 6.79, 19.23], [-1.92, 5.43, 19.23], [-1.92, 9.5, 21.15], [-3.84, 8.15, 21.15], [-3.84, 6.79, 23.07], [-1.92, 5.43, 23.07], [-1.92, 9.46, 24.92], [-3.86, 8.14, 25.01], [-3.88, 6.76, 26.93], [-1.92, 5.51, 26.89], [-2.05, 9.48, 28.66], [-3.85, 7.98, 28.93], [-3.83, 7.65, 6.53], [-1.91, 4.58, 6.53], [0.01, 1.35, 7.75], [-5.75, 5.45, 7.75], [1.93, 4.08, 9.65], [0.01, 2.72, 9.65], [0.0, 1.36, 11.56], [-5.76, 5.44, 11.56], [1.92, 4.07, 13.47], [0.0, 2.72, 13.47], [0.0, 1.36, 15.39], [-5.76, 5.43, 15.39], [1.92, 4.07, 17.31], [0.0, 2.72, 17.31], [-0.0, 1.36, 19.23], [-5.76, 5.43, 19.23], [1.92, 4.07, 21.15], [0.0, 2.72, 21.15], [0.0, 1.36, 23.07], [-5.76, 5.43, 23.07], [1.92, 4.08, 25.01], [-0.0, 2.71, 25.02], [0.01, 1.36, 26.96], [-5.79, 5.4, 26.77], [2.0, 4.03, 28.89], [-0.04, 2.78, 28.89], [0.01, 2.22, 6.53], [-5.75, 4.58, 6.53], [0.01, 6.79, 7.75], [1.93, 5.45, 7.75], [-1.91, 4.08, 9.65], [-3.83, 2.72, 9.65], [0.0, 6.79, 11.56], [1.92, 5.44, 11.56], [-1.92, 4.07, 13.47], [0.0, 8.15, 13.47], [-0.0, 6.79, 15.39], [1.92, 5.43, 15.39], [-1.92, 4.07, 17.31], [-3.84, 2.72, 17.31], [-0.0, 6.79, 19.23], [1.92, 5.43, 19.23], [-1.92, 4.07, 21.15], [-3.84, 2.72, 21.15], [0.0, 6.79, 23.07], [1.92, 5.43, 23.07], [-1.91, 4.09, 25.01], [-3.82, 2.71, 24.99], [0.04, 6.8, 26.92], [1.94, 5.4, 26.96], [-1.93, 4.16, 28.79], [-3.84, 2.77, 28.78], [0.01, 7.65, 6.53], [1.93, 4.58, 6.53], [-3.42, 10.07, 53.95], [-4.55, 8.47, 53.24], [-0.18, 1.07, 53.28], [-5.75, 6.78, 52.81], [-0.36, 0.81, 51.14], [2.33, 4.62, 50.53], [-5.98, 6.45, 50.62], [1.18, 2.99, 49.98], [-6.28, 6.01, 48.48], [-3.6, 9.82, 47.86], [0.88, 2.58, 47.86], [-4.75, 8.21, 47.24], [0.59, 2.16, 45.73], [-0.56, 0.54, 45.11], [-5.04, 7.78, 45.11], [2.12, 4.35, 44.49], [-5.33, 7.36, 42.97], [-6.49, 5.74, 42.36], [1.83, 3.93, 42.35], [-3.8, 9.55, 41.74], [1.54, 3.5, 40.22], [0.39, 1.88, 39.6], [-4.09, 9.13, 39.6], [3.07, 5.7, 38.98], [-4.38, 8.7, 37.47], [-5.53, 7.08, 36.85], [2.78, 5.27, 36.85], [-6.69, 5.47, 36.23], [2.43, 4.81, 34.75], [1.3, 3.17, 34.17], [-7.04, 5.06, 34.14], [0.18, 1.59, 33.51], [-3.42, 9.9, 32.1], [-4.15, 7.8, 31.59], [3.07, 5.5, 30.76], [-6.16, 5.25, 29.74], [1.7, 6.45, 53.95], [0.57, 4.85, 53.24], [-2.74, 2.88, 53.28], [-0.63, 3.16, 52.81], [-2.92, 2.63, 51.14], [-0.23, 6.43, 50.53], [-0.86, 2.83, 50.62], [-1.38, 4.8, 49.98], [-1.16, 2.39, 48.48], [1.52, 6.2, 47.86], [-1.68, 4.39, 47.86], [0.37, 4.59, 47.24], [-1.97, 3.97, 45.73], [-3.12, 2.35, 45.11], [0.08, 4.16, 45.11], [-0.44, 6.16, 44.49], [-0.21, 3.73, 42.97], [-1.37, 2.12, 42.36], [-0.73, 5.74, 42.35], [1.32, 5.93, 41.74], [-1.02, 5.31, 40.22], [-2.17, 3.69, 39.6], [1.03, 5.51, 39.6], [0.51, 7.51, 38.98], [0.74, 5.08, 37.47], [-0.41, 3.46, 36.85], [0.22, 7.08, 36.85], [-1.57, 1.85, 36.23], [-0.07, 6.68, 34.7], [-1.21, 4.99, 34.16], [-1.84, 1.39, 34.07], [-2.32, 3.37, 33.34], [1.47, 6.21, 32.02], [0.2, 4.32, 31.74], [-2.7, 2.74, 31.28], [-0.39, 2.13, 30.37], [-0.86, 8.26, 53.95], [-1.99, 6.66, 53.24], [-5.3, 4.69, 53.28], [-3.19, 4.97, 52.81], [-5.48, 4.44, 51.14], [-2.79, 8.24, 50.53], [-3.42, 4.64, 50.62], [-3.94, 6.61, 49.98], [-3.72, 4.2, 48.48], [-1.04, 8.01, 47.86], [-4.24, 6.2, 47.86], [-2.19, 6.4, 47.24], [-4.53, 5.78, 45.73], [-5.68, 4.16, 45.11], [-2.48, 5.97, 45.11], [-3.0, 7.98, 44.49], [-2.77, 5.55, 42.97], [-3.93, 3.93, 42.36], [-3.29, 7.55, 42.35], [-1.24, 7.74, 41.74], [-3.58, 7.12, 40.22], [-4.73, 5.5, 39.6], [-1.53, 7.32, 39.6], [-2.05, 9.32, 38.98], [-1.82, 6.89, 37.47], [-2.97, 5.27, 36.85], [-2.34, 8.89, 36.85], [-4.13, 3.66, 36.23], [-2.6, 8.49, 34.73], [-3.8, 6.89, 34.3], [-4.4, 3.24, 34.07], [-4.93, 5.28, 33.71], [-0.83, 8.61, 31.91], [-1.81, 7.05, 30.41], [-5.19, 5.24, 31.6], [-1.91, 4.72, 30.37]], "relaxed_positions_A": [[-3.83, 6.79, 7.75], [-1.91, 5.45, 7.75], [-5.75, 4.08, 9.65], [-3.83, 8.15, 9.65], [-3.84, 6.79, 11.56], [-1.92, 5.44, 11.56], [-1.92, 9.5, 13.47], [-3.84, 8.15, 13.47], [-3.84, 6.79, 15.39], [-1.92, 5.43, 15.39], [-5.76, 4.07, 17.31], [-3.84, 8.15, 17.31], [-3.84, 6.79, 19.23], [-1.92, 5.43, 19.23], [-1.92, 9.5, 21.15], [-3.84, 8.15, 21.15], [-3.84, 6.79, 23.07], [-1.92, 5.43, 23.07], [-1.93, 9.44, 24.92], [-3.87, 8.13, 25.02], [-3.88, 6.74, 26.95], [-1.92, 5.49, 26.9], [-1.98, 9.48, 28.67], [-3.85, 8.02, 28.92], [-3.83, 7.65, 6.53], [-1.91, 4.58, 6.53], [0.01, 1.35, 7.75], [-5.75, 5.45, 7.75], [1.93, 4.08, 9.65], [0.01, 2.72, 9.65], [0.0, 1.36, 11.56], [-5.76, 5.44, 11.56], [1.92, 4.07, 13.47], [0.0, 2.72, 13.47], [0.0, 1.36, 15.39], [-5.76, 5.43, 15.39], [1.92, 4.07, 17.31], [0.0, 2.72, 17.31], [0.0, 1.36, 19.23], [-5.76, 5.43, 19.23], [1.92, 4.07, 21.15], [0.0, 2.72, 21.15], [0.0, 1.36, 23.07], [-5.76, 5.43, 23.07], [1.91, 4.08, 25.01], [-0.01, 2.71, 25.02], [0.01, 1.36, 26.97], [-5.8, 5.39, 26.77], [1.98, 4.04, 28.9], [-0.03, 2.77, 28.9], [0.01, 2.22, 6.53], [-5.75, 4.58, 6.53], [0.01, 6.79, 7.75], [1.93, 5.45, 7.75], [-1.91, 4.08, 9.65], [-3.83, 2.72, 9.65], [0.0, 6.79, 11.56], [1.92, 5.44, 11.56], [-1.92, 4.07, 13.47], [0.0, 8.15, 13.47], [0.0, 6.79, 15.39], [1.92, 5.43, 15.39], [-1.92, 4.07, 17.31], [-3.84, 2.72, 17.31], [0.0, 6.79, 19.23], [1.92, 5.43, 19.23], [-1.92, 4.07, 21.15], [-3.84, 2.72, 21.15], [0.0, 6.79, 23.07], [1.92, 5.43, 23.07], [-1.91, 4.08, 25.01], [-3.81, 2.71, 24.99], [0.03, 6.78, 26.9], [1.94, 5.4, 26.95], [-1.91, 4.14, 28.79], [-3.82, 2.75, 28.76], [0.01, 7.65, 6.53], [1.93, 4.58, 6.53], [-3.43, 10.12, 53.97], [-4.56, 8.52, 53.26], [-0.19, 1.12, 53.3], [-5.76, 6.83, 52.83], [-0.37, 0.86, 51.16], [2.32, 4.67, 50.55], [-5.99, 6.5, 50.64], [1.17, 3.04, 50.0], [-6.29, 6.06, 48.5], [-3.61, 9.87, 47.88], [0.87, 2.63, 47.88], [-4.77, 8.26, 47.26], [0.58, 2.21, 45.75], [-0.57, 0.59, 45.13], [-5.05, 7.83, 45.13], [2.11, 4.4, 44.51], [-5.34, 7.4, 42.99], [-6.5, 5.79, 42.37], [1.82, 3.98, 42.37], [-3.81, 9.6, 41.75], [1.53, 3.55, 40.24], [0.38, 1.93, 39.62], [-4.1, 9.18, 39.62], [3.06, 5.75, 39.0], [-4.39, 8.75, 37.49], [-5.54, 7.13, 36.87], [2.77, 5.32, 36.87], [-6.7, 5.52, 36.25], [2.44, 4.87, 34.77], [1.29, 3.24, 34.17], [-7.03, 5.13, 34.14], [0.17, 1.66, 33.54], [-3.41, 9.98, 32.09], [-4.02, 7.83, 31.53], [2.99, 5.53, 30.8], [-6.01, 5.3, 29.71], [1.69, 6.5, 53.97], [0.56, 4.9, 53.26], [-2.75, 2.93, 53.3], [-0.64, 3.21, 52.83], [-2.93, 2.67, 51.16], [-0.24, 6.48, 50.55], [-0.87, 2.88, 50.64], [-1.39, 4.85, 50.0], [-1.17, 2.44, 48.5], [1.51, 6.25, 47.88], [-1.69, 4.44, 47.88], [0.36, 4.64, 47.26], [-1.98, 4.02, 45.75], [-3.13, 2.4, 45.13], [0.07, 4.21, 45.13], [-0.45, 6.21, 44.51], [-0.22, 3.78, 42.99], [-1.38, 2.17, 42.37], [-0.74, 5.79, 42.37], [1.31, 5.98, 41.75], [-1.03, 5.36, 40.24], [-2.18, 3.74, 39.62], [1.02, 5.56, 39.62], [0.5, 7.56, 39.0], [0.73, 5.13, 37.49], [-0.42, 3.51, 36.87], [0.21, 7.13, 36.87], [-1.58, 1.9, 36.25], [-0.09, 6.73, 34.73], [-1.22, 5.06, 34.14], [-1.85, 1.45, 34.09], [-2.33, 3.43, 33.37], [1.44, 6.25, 32.08], [0.15, 4.38, 31.7], [-2.72, 2.77, 31.3], [-0.37, 2.12, 30.4], [-0.87, 8.31, 53.97], [-2.0, 6.71, 53.26], [-5.31, 4.74, 53.3], [-3.2, 5.02, 52.83], [-5.49, 4.48, 51.16], [-2.8, 8.29, 50.55], [-3.43, 4.69, 50.64], [-3.95, 6.66, 50.0], [-3.73, 4.25, 48.5], [-1.05, 8.06, 47.88], [-4.25, 6.25, 47.88], [-2.2, 6.45, 47.26], [-4.54, 5.83, 45.75], [-5.69, 4.21, 45.13], [-2.49, 6.02, 45.13], [-3.01, 8.02, 44.51], [-2.78, 5.59, 42.99], [-3.94, 3.98, 42.37], [-3.3, 7.6, 42.37], [-1.25, 7.79, 41.75], [-3.59, 7.17, 40.24], [-4.74, 5.55, 39.62], [-1.54, 7.37, 39.62], [-2.06, 9.37, 39.0], [-1.83, 6.94, 37.49], [-2.98, 5.32, 36.87], [-2.35, 8.94, 36.87], [-4.14, 3.71, 36.25], [-2.61, 8.57, 34.74], [-3.78, 6.96, 34.26], [-4.4, 3.3, 34.09], [-4.92, 5.37, 33.69], [-0.85, 8.63, 31.95], [-1.69, 7.0, 30.35], [-5.19, 5.23, 31.59], [-1.96, 4.69, 30.37]], "largest_force_eV_per_A": 0.054}, "notes_on_the_results": {"warnings": ["Alone, the slab of Si has states deep in its gap, as a face that isn't fully reconstructed does. Its bare levels, the dipole and the work may therefore be far from a real surface's, and so may the line-up where the crystals hardly bond.", "In r²SCAN's narrower gaps the two crystals' bands overlap, so charge that passes between them may make the offsets too small.", "The joined cell has rearranged, moving an atom of O in AgInO₂ by 1.9 Å, and another search could end elsewhere.", "The crystals have begun to react or mix, and the values include that. These atoms have lost at least half of their shortest bonds to their own crystal, and are bonded to the other: 1 Ag of AgInO₂ (from O to Si) and 1 O of AgInO₂ (from In to Si)."]}, "run_times": ["structure search with the learned potential PET-MAD and D3 (186 atoms): 296 s on 16 vCPUs (Intel Xeon).", "r²SCAN+rVV10 potentials and edges of a bulk crystal in our DFT code, 2 runs (2 to 4 atoms): 5 to 7 s each on 16 vCPUs (Intel Xeon).", "HSE06 band edges of a bulk crystal in our DFT code, 2 runs (2 to 4 atoms): 6 s each on 16 vCPUs (AMD EPYC, Intel Xeon).", "r²SCAN+rVV10 relaxation of a slab in our DFT code, 3 runs (78 to 186 atoms): 101 to 578 s each on 16 vCPUs (AMD EPYC).", "r²SCAN+rVV10 single point of a slab in our DFT code, 3 runs (78 to 186 atoms): 23 to 153 s each on 16 vCPUs (AMD EPYC)."]}